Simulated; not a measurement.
{"material": "P-3m1 SnS₂(0001) on C2/m Zn₂V₂O₇(021)", "family": "junctions of semiconductors and insulators", "design": {"substrate": "Zn2V2O7", "film": "SnS2", "fit": 1}, "method": "One abrupt interface between two stoichiometric slabs in vacuum, at 0 K, with the film strained to the substrate. Indices are on the axes of each space group's standard setting. Each crystal was relaxed beforehand in r²SCAN+rVV10 in VASP. The learned potential PET-MAD ranked its faces and endings, and with D3 chose the arrangement, and but for magnetic metals and some other magnets set the film's thinning and inner displacements and each slab's far face, which DFT holds as they are. r²SCAN+rVV10 in our DFT code (PAW, 480 eV, dipole correction) relaxed up to 6 Å on each side of the interface, and the same atoms of each slab alone, for up to three pairs of endings. The values are those of the pair with the highest work of separation less the cost of its two cuts, which is the potential's less what the bare slabs gain in DFT. Band edges are those of the unstrained bulk crystals in HSE06, plus any spin–orbit shift from r²SCAN in VASP, lined up by the atoms' potentials in each slab's middle, and followed to the interface along any field there.", "check_against_measurements": {"summary": "The valence offsets were compared with published measurements on 103 pairs, whatever face was measured, and the conduction offsets on 40, many of them derived from measured gaps. They were 0.91 and 0.93 eV off (root mean square). Half of the valence offsets were within 0.38 eV, but 19 missed by over 1 eV, and the worst by 3.9 eV. Sorted afterwards, those with a face that is said to be made neutral by a partly filled plane, or with a warning of a field, did no better than predicting no change, and those with a gap of over 6 eV were about 1.2 eV off. The work and the dipole are unchecked. About a fifth of the library was added after this comparison: most of its magnets, ordered alloys and semimetals, every crystal of over 24 atoms, and those with Pr, Nd or a noble gas.", "properties": {"valence offset": {"bar": "missed, with a mean error in a change of 0.92 eV, against a bar of 0.35 and 1.76 for predicting no change", "least_change_taken_as_resolved": "0.95 eV"}, "conduction offset": {"bar": "missed, with a mean error in a change of 0.70 eV, against a bar of 0.35 and 1.42 for predicting no change", "least_change_taken_as_resolved": "0.95 eV"}}}, "warnings": ["Nothing tests how far the two crystals would react in time, or whether this interface could be grown. Other faces, endings or oxygen contents can give very different values."], "substrate": {"formula": "Zn2V2O7", "space_group": "C2/m", "lattice_lengths_A": [6.448, 8.465, 4.968], "face": "(021)", "cells_in_the_ending": 1, "outer_planes_before_relaxing": "O, O at 1.3 Å, ZnVO at 1.7 Å, O₂ at 2.1 Å", "on_the_relaxed_bare_face": "each element's outermost atom lies at a depth of 0.0 Å for O, 1.5 Å for V and 1.8 Å for Zn", "hse06_gap_eV": 3.45, "r2scan_rvv10_gap_without_spin_orbit_coupling_eV": 2.27, "spin_orbit_coupling_included": true, "bare_ionisation_energy_eV": 8.78, "bare_electron_affinity_eV": 5.33}, "film": {"formula": "SnS2", "space_group": "P-3m1", "lattice_lengths_A": [3.664, 3.664, 5.928], "face": "(0001)", "cells_in_the_ending": 1, "outer_planes_before_relaxing": "S, Sn at 1.5 Å, S at 2.9 Å", "on_the_relaxed_bare_face": "each element's outermost atom lies at a depth of 0.0 Å for S and 1.5 Å for Sn", "note": "The lattice lengths are the unstrained crystal's, and the bare levels the strained film's.", "hse06_gap_eV": 2.28, "r2scan_rvv10_gap_without_spin_orbit_coupling_eV": 1.69, "spin_orbit_coupling_included": true, "bare_ionisation_energy_eV": 7.33, "bare_electron_affinity_eV": 5.05}, "fit": "7 cells of SnS₂(0001) on 2 of Zn₂V₂O₇(021), with [1-100] along [100], in 82.7 Å² and 216 atoms; the film is strained by +4.2% and −2.4% in the plane and −0.5% along its normal", "values": {"valence_offset_eV": 1.28, "conduction_offset_eV": 0.11, "work_of_separation_J_per_m2": 0.21, "shortest_distance_across_A": 2.79, "interface_dipole_eV": -0.17, "alignment": "between types I and II, as the two conduction edges are nearly level"}, "standard_errors": {}, "definitions": {"valence_offset_eV": "The film's valence edge less the substrate's.", "conduction_offset_eV": "The film's conduction edge less the substrate's.", "work_of_separation_J_per_m2": "The energy to part the interface into two relaxed slabs, with the film still strained.", "shortest_distance_across_A": "The shortest distance between an atom of the substrate and one of the film.", "interface_dipole_eV": "How far joining raises the film's levels against the substrate's, from where a common vacuum level puts them."}, "search": ["the learned potential PET-MAD, with D3's dispersion, relaxed 32 placings, and has a work of separation of 0.19 J/m² for this one", "Zn₂V₂O₇ ends, before relaxing and in one cell of its face, in O, O at 1.3 Å, ZnVO at 1.7 Å, O₂ at 2.1 Å", "SnS₂ ends, before relaxing and in one cell of its face, in S, Sn at 1.5 Å, S at 2.9 Å"], "other_endings": [], "bonding": "shortest distance across 2.79 Å (S–O, the film's atom first); contacts within 1.17 times their covalent radii and 0.7 Å of both atoms' shortest: none", "structure": {"cell_A": [[6.448, 0.0, 0.0], [2.405, 12.829, 0.0], [0.0, 0.0, 56.0]], "symbols": "O O Zn V O O O V Zn O O O O Zn V O O O V Zn O O O O Zn V O O O V Zn O O O O Zn V O O O V Zn O O O O Zn V O O O V Zn O O O O Zn V O O O V Zn O O O O Zn V O O O V Zn O O O O Zn V O O O V Zn O O O O Zn V O O O V Zn O O O O Zn V O O O V Zn O O O O Zn V O O O V Zn O O O O Zn V O O O V Zn O O S Sn S S Sn S S Sn S S Sn S S Sn S S Sn S S Sn S S Sn S S Sn S S Sn S S Sn S S Sn S S Sn S S Sn S S Sn S S Sn S S Sn S S Sn S S Sn S S Sn S S Sn S S Sn S S Sn S S Sn S S Sn S S Sn S S Sn S S Sn S", "substrate_atoms": 132, "positions_from_the_learned_potential_A": [[3.03, 5.71, 6.94], [0.9, 4.73, 8.33], [1.15, 2.75, 8.75], [2.86, 5.23, 8.42], [1.68, 0.93, 8.38], [4.65, 5.16, 8.98], [2.96, 3.38, 8.7], [6.18, 5.83, 9.08], [4.2, 2.13, 9.3], [4.43, 0.21, 9.45], [6.05, 2.64, 9.9], [6.49, 5.94, 10.78], [3.97, 2.12, 11.36], [3.96, 0.01, 11.46], [6.18, 2.53, 11.65], [3.25, 4.93, 11.84], [1.44, 2.94, 11.83], [6.14, 0.97, 12.22], [3.08, 3.3, 12.3], [5.3, 5.78, 12.36], [5.49, 3.75, 12.69], [2.84, 0.04, 13.15], [3.22, 3.06, 13.96], [5.09, 5.76, 14.44], [5.25, 3.71, 14.75], [7.39, 6.2, 14.83], [6.45, 2.15, 15.0], [4.64, 0.15, 15.15], [7.27, 4.57, 15.3], [6.32, 0.52, 15.47], [2.02, 3.01, 15.55], [2.17, 0.96, 15.86], [4.04, 3.66, 16.33], [6.45, 0.26, 17.14], [1.87, 2.96, 17.62], [2.02, 0.92, 17.93], [4.17, 3.41, 18.01], [1.2, 5.77, 18.18], [5.85, 3.77, 18.33], [4.04, 1.78, 18.48], [1.08, 4.14, 18.65], [5.25, 0.22, 18.73], [3.38, 4.58, 19.04], [0.82, 0.87, 19.51], [1.2, 3.89, 20.33], [4.98, 0.16, 20.8], [3.2, 4.56, 21.1], [0.96, 0.62, 21.18], [4.36, 2.94, 21.22], [2.6, 0.99, 21.65], [5.23, 5.41, 21.62], [4.31, 1.4, 21.83], [6.55, 3.9, 21.97], [6.51, 1.79, 22.11], [2.03, 4.35, 22.7], [4.42, 1.33, 23.58], [6.09, 3.74, 23.93], [6.26, 1.81, 24.16], [2.34, 4.52, 24.39], [1.08, 0.59, 24.77], [3.86, 5.22, 24.48], [2.41, 3.03, 25.16], [5.66, 5.11, 24.99], [2.9, 1.21, 24.79], [1.15, 5.62, 25.1], [5.54, 4.47, 26.43], [7.45, 12.13, 6.94], [5.32, 11.15, 8.33], [5.58, 9.17, 8.75], [7.28, 11.65, 8.42], [6.11, 7.35, 8.38], [2.63, 11.57, 8.98], [7.39, 9.8, 8.7], [4.16, 12.24, 9.08], [2.17, 8.54, 9.3], [2.41, 6.63, 9.45], [4.03, 9.06, 9.9], [4.47, 12.35, 10.78], [1.95, 8.53, 11.36], [1.94, 6.42, 11.46], [4.15, 8.94, 11.65], [7.67, 11.34, 11.84], [5.87, 9.36, 11.83], [4.12, 7.39, 12.22], [7.51, 9.72, 12.3], [3.28, 12.19, 12.36], [3.47, 10.16, 12.69], [7.27, 6.46, 13.15], [7.65, 9.47, 13.96], [3.07, 12.17, 14.44], [3.22, 10.13, 14.75], [5.37, 12.62, 14.83], [4.43, 8.56, 15.0], [2.62, 6.57, 15.15], [5.25, 10.99, 15.3], [4.3, 6.93, 15.47], [6.45, 9.42, 15.55], [6.6, 7.38, 15.86], [2.02, 10.08, 16.33], [4.43, 6.68, 17.14], [6.3, 9.38, 17.62], [6.45, 7.33, 17.93], [2.15, 9.82, 18.01], [5.63, 12.18, 18.18], [3.83, 10.19, 18.33], [2.02, 8.19, 18.48], [5.5, 10.55, 18.65], [3.22, 6.63, 18.73], [7.8, 11.0, 19.04], [5.25, 7.28, 19.51], [5.63, 10.3, 20.33], [2.98, 6.6, 20.81], [7.58, 10.97, 21.11], [5.39, 7.04, 21.18], [2.33, 9.36, 21.28], [7.03, 7.39, 21.66], [3.21, 11.82, 21.63], [2.29, 7.81, 21.85], [4.49, 10.31, 21.99], [4.51, 8.21, 22.15], [6.38, 10.78, 22.7], [2.42, 7.72, 23.6], [4.02, 10.13, 24.02], [4.28, 8.21, 24.21], [6.7, 10.95, 24.38], [5.53, 6.99, 24.87], [8.23, 11.67, 24.38], [6.84, 9.47, 25.14], [3.55, 11.57, 24.98], [7.33, 7.63, 24.8], [5.53, 12.04, 25.13], [3.28, 11.1, 26.46], [0.47, 2.3, 49.06], [5.96, 0.46, 47.61], [1.66, 0.46, 46.16], [0.44, 2.24, 43.17], [5.93, 0.41, 41.72], [1.63, 0.41, 40.26], [0.44, 2.24, 37.27], [5.93, 0.41, 35.82], [1.63, 0.41, 34.37], [6.85, 2.19, 31.35], [5.9, 0.36, 29.88], [1.63, 0.39, 28.45], [3.58, 4.13, 49.06], [2.62, 2.3, 47.61], [4.76, 2.3, 46.16], [3.55, 4.07, 43.17], [2.59, 2.24, 41.72], [4.73, 2.25, 40.26], [3.55, 4.07, 37.27], [2.59, 2.24, 35.82], [4.73, 2.25, 34.37], [3.55, 3.99, 31.39], [2.56, 2.2, 29.92], [4.7, 2.19, 28.43], [3.34, 7.79, 49.06], [2.38, 5.96, 47.61], [4.53, 5.96, 46.16], [3.31, 7.74, 43.17], [2.35, 5.91, 41.72], [4.5, 5.91, 40.26], [3.31, 7.74, 37.27], [2.35, 5.91, 35.82], [4.5, 5.91, 34.37], [3.25, 7.72, 31.45], [2.32, 5.86, 30.0], [4.43, 5.91, 28.57], [6.69, 5.96, 49.06], [5.73, 4.13, 47.61], [1.42, 4.13, 46.16], [6.65, 5.91, 43.17], [5.69, 4.08, 41.72], [1.39, 4.08, 40.26], [6.65, 5.91, 37.27], [5.69, 4.08, 35.82], [1.39, 4.08, 34.37], [6.62, 5.83, 31.41], [5.67, 4.03, 29.89], [1.39, 4.05, 28.49], [3.11, 11.46, 49.06], [2.15, 9.63, 47.61], [4.3, 9.63, 46.16], [3.08, 11.4, 43.17], [2.12, 9.57, 41.72], [4.27, 9.58, 40.26], [3.08, 11.4, 37.27], [2.12, 9.57, 35.82], [4.27, 9.58, 34.37], [3.06, 11.37, 31.33], [2.1, 9.51, 29.91], [4.29, 9.45, 28.52], [6.45, 9.63, 49.06], [5.49, 7.8, 47.61], [7.64, 7.8, 46.16], [6.42, 9.57, 43.17], [5.46, 7.74, 41.72], [7.61, 7.75, 40.26], [6.42, 9.57, 37.27], [5.46, 7.74, 35.82], [7.61, 7.75, 34.37], [6.43, 9.55, 31.4], [5.42, 7.7, 30.03], [7.56, 7.67, 28.5], [3.81, 0.46, 49.06], [5.26, 11.46, 47.61], [7.4, 11.46, 46.16], [3.78, 0.41, 43.17], [5.23, 11.41, 41.72], [7.37, 11.41, 40.26], [3.78, 0.41, 37.27], [5.23, 11.41, 35.82], [7.37, 11.41, 34.37], [3.77, 0.35, 31.36], [5.22, 11.35, 29.9], [7.34, 11.35, 28.45]], "relaxed_positions_A": [[3.03, 5.71, 6.94], [0.9, 4.73, 8.33], [1.15, 2.75, 8.75], [2.86, 5.23, 8.42], [1.68, 0.93, 8.38], [4.65, 5.16, 8.98], [2.96, 3.38, 8.7], [6.18, 5.83, 9.08], [4.2, 2.13, 9.3], [4.43, 0.21, 9.45], [6.05, 2.64, 9.9], [6.49, 5.94, 10.78], [3.97, 2.12, 11.36], [3.96, 0.01, 11.46], [6.18, 2.53, 11.65], [3.25, 4.93, 11.84], [1.44, 2.94, 11.83], [6.14, 0.97, 12.22], [3.08, 3.3, 12.3], [5.3, 5.78, 12.36], [5.49, 3.75, 12.69], [2.84, 0.04, 13.15], [3.22, 3.06, 13.96], [5.09, 5.76, 14.44], [5.25, 3.71, 14.75], [7.39, 6.2, 14.83], [6.45, 2.15, 15.0], [4.64, 0.15, 15.15], [7.27, 4.57, 15.3], [6.32, 0.52, 15.47], [2.02, 3.01, 15.55], [2.17, 0.96, 15.86], [4.04, 3.66, 16.33], [6.45, 0.26, 17.14], [1.87, 2.96, 17.62], [2.02, 0.92, 17.93], [4.17, 3.41, 18.01], [1.2, 5.77, 18.18], [5.85, 3.77, 18.33], [4.04, 1.78, 18.48], [1.08, 4.14, 18.65], [5.25, 0.22, 18.73], [3.38, 4.58, 19.04], [0.82, 0.87, 19.51], [1.2, 3.89, 20.33], [4.97, 0.16, 20.79], [3.21, 4.57, 21.11], [0.98, 0.62, 21.18], [4.37, 2.95, 21.22], [2.6, 1.01, 21.66], [5.23, 5.41, 21.63], [4.33, 1.4, 21.83], [6.55, 3.91, 21.97], [6.5, 1.79, 22.1], [2.04, 4.36, 22.68], [4.43, 1.33, 23.58], [6.1, 3.75, 23.93], [6.28, 1.82, 24.17], [2.34, 4.51, 24.38], [1.08, 0.58, 24.75], [3.86, 5.2, 24.47], [2.4, 3.02, 25.13], [5.67, 5.1, 24.99], [2.91, 1.19, 24.8], [1.16, 5.62, 25.1], [5.54, 4.47, 26.43], [7.45, 12.13, 6.94], [5.32, 11.15, 8.33], [5.58, 9.17, 8.75], [7.28, 11.65, 8.42], [6.11, 7.35, 8.38], [2.63, 11.57, 8.98], [7.39, 9.8, 8.7], [4.16, 12.24, 9.08], [2.17, 8.54, 9.3], [2.41, 6.63, 9.45], [4.03, 9.06, 9.9], [4.47, 12.35, 10.78], [1.95, 8.53, 11.36], [1.94, 6.42, 11.46], [4.15, 8.94, 11.65], [7.67, 11.34, 11.84], [5.87, 9.36, 11.83], [4.12, 7.39, 12.22], [7.51, 9.72, 12.3], [3.28, 12.19, 12.36], [3.47, 10.16, 12.69], [7.27, 6.46, 13.15], [7.65, 9.47, 13.96], [3.07, 12.17, 14.44], [3.22, 10.13, 14.75], [5.37, 12.62, 14.83], [4.43, 8.56, 15.0], [2.62, 6.57, 15.15], [5.25, 10.99, 15.3], [4.3, 6.93, 15.47], [6.45, 9.42, 15.55], [6.6, 7.38, 15.86], [2.02, 10.08, 16.33], [4.43, 6.68, 17.14], [6.3, 9.38, 17.62], [6.45, 7.33, 17.93], [2.15, 9.82, 18.01], [5.63, 12.18, 18.18], [3.83, 10.19, 18.33], [2.02, 8.19, 18.48], [5.5, 10.55, 18.65], [3.22, 6.63, 18.73], [7.8, 11.0, 19.04], [5.25, 7.28, 19.51], [5.63, 10.3, 20.33], [2.97, 6.6, 20.8], [7.6, 10.97, 21.12], [5.4, 7.05, 21.18], [2.33, 9.37, 21.28], [7.03, 7.41, 21.66], [3.21, 11.82, 21.63], [2.3, 7.81, 21.86], [4.49, 10.31, 22.0], [4.49, 8.21, 22.14], [6.38, 10.79, 22.68], [2.42, 7.71, 23.6], [4.04, 10.14, 24.02], [4.28, 8.21, 24.22], [6.71, 10.95, 24.37], [5.53, 6.98, 24.86], [8.23, 11.66, 24.37], [6.83, 9.45, 25.11], [3.56, 11.56, 24.98], [7.34, 7.62, 24.84], [5.54, 12.04, 25.13], [3.29, 11.11, 26.46], [0.46, 2.28, 49.07], [5.95, 0.44, 47.62], [1.64, 0.44, 46.17], [0.43, 2.22, 43.18], [5.92, 0.39, 41.73], [1.61, 0.39, 40.27], [0.43, 2.22, 37.29], [5.92, 0.39, 35.83], [1.61, 0.39, 34.38], [6.84, 2.2, 31.34], [5.9, 0.37, 29.87], [1.62, 0.4, 28.44], [3.57, 4.11, 49.07], [2.61, 2.28, 47.62], [4.75, 2.28, 46.17], [3.54, 4.05, 43.18], [2.57, 2.22, 41.73], [4.72, 2.23, 40.27], [3.54, 4.05, 37.29], [2.57, 2.22, 35.83], [4.72, 2.23, 34.38], [3.55, 4.01, 31.38], [2.56, 2.2, 29.92], [4.7, 2.18, 28.43], [3.33, 7.77, 49.07], [2.37, 5.94, 47.62], [4.52, 5.94, 46.17], [3.3, 7.72, 43.18], [2.34, 5.89, 41.73], [4.49, 5.89, 40.27], [3.3, 7.72, 37.29], [2.34, 5.89, 35.83], [4.49, 5.89, 34.38], [3.25, 7.73, 31.43], [2.32, 5.87, 29.98], [4.43, 5.92, 28.54], [6.67, 5.94, 49.07], [5.71, 4.11, 47.62], [1.41, 4.11, 46.17], [6.64, 5.88, 43.18], [5.68, 4.05, 41.73], [1.38, 4.06, 40.27], [6.64, 5.88, 37.29], [5.68, 4.05, 35.83], [1.38, 4.06, 34.38], [6.62, 5.84, 31.4], [5.67, 4.04, 29.87], [1.39, 4.05, 28.48], [3.1, 11.44, 49.07], [2.14, 9.61, 47.62], [4.28, 9.61, 46.17], [3.07, 11.38, 43.18], [2.11, 9.55, 41.73], [4.25, 9.56, 40.27], [3.07, 11.38, 37.29], [2.11, 9.55, 35.83], [4.25, 9.56, 34.38], [3.06, 11.38, 31.32], [2.1, 9.52, 29.9], [4.28, 9.45, 28.5], [6.44, 9.61, 49.07], [5.48, 7.77, 47.62], [7.62, 7.77, 46.17], [6.41, 9.55, 43.18], [5.45, 7.72, 41.73], [7.59, 7.72, 40.27], [6.41, 9.55, 37.29], [5.45, 7.72, 35.83], [7.59, 7.72, 34.38], [6.42, 9.56, 31.39], [5.42, 7.7, 30.01], [7.57, 7.67, 28.48], [3.8, 0.44, 49.07], [5.25, 11.44, 47.62], [7.39, 11.44, 46.17], [3.77, 0.39, 43.18], [5.21, 11.39, 41.73], [7.36, 11.39, 40.27], [3.77, 0.39, 37.29], [5.21, 11.39, 35.83], [7.36, 11.39, 34.38], [3.77, 0.36, 31.35], [5.21, 11.36, 29.88], [7.34, 11.35, 28.43]], "largest_force_eV_per_A": 0.064}, "run_times": ["structure search with the learned potential PET-MAD and D3 (216 atoms): 740 s on 16 vCPUs (AMD EPYC).", "r²SCAN+rVV10 potentials and edges of a bulk crystal in our DFT code, 2 runs (3 to 11 atoms): 4 to 6 s each on 16 vCPUs (AMD EPYC).", "HSE06 band edges of a bulk crystal in our DFT code, 2 runs (3 to 11 atoms): 7 to 8 s each on 16 vCPUs (AMD EPYC, Intel Xeon).", "r²SCAN+rVV10 relaxation of a slab in our DFT code, 3 runs (84 to 216 atoms): 62 to 406 s each on 16 vCPUs (AMD EPYC).", "r²SCAN+rVV10 single point of a slab in our DFT code, 3 runs (84 to 216 atoms): 41 to 616 s each on 16 vCPUs (AMD EPYC, Intel Xeon)."]}